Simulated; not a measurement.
{"formula": "Fr2Ag2ZrSe4", "space_group": "C222", "property": "Bader charges", "method": {"name": "r²SCAN+rVV10, with Bader's analysis of the density", "program": "our DFT code", "known_error": "In our tests on over 100 crystals, our DFT code's and VASP's mean charges of an element differed by 0.01 e in the median, and by about 0.3 e at most, in perchlorates, where our DFT code's match a calculation with all the electrons."}, "notes": ["A Bader charge is not an oxidation state: in a salt it's usually smaller, and in an alloy it also counts how the atoms share the space.", "Our own script averages the atoms' charges, and gives any maximum of the density on a bond between two like atoms of a non-metal or metalloid to those atoms.", "The values leave out spin–orbit coupling.", "The remaining notes are on the crystal's structure and ground state.", "Nearly all the compounds of Fr from which the hull is built are copies of like elements' compounds, so a missing competing phase is likelier than usual.", "r²SCAN+rVV10 puts Cu's and Ag's filled d levels too high, so such a compound's gap is typically 0.6 to 1.1 eV too narrow, and can close."], "values": {"mean_charges_e": {"Fr": 0.8, "Ag": 0.2, "Zr": 1.86, "Se": -0.97}, "mean_basin_volumes_Å3": {"Fr": 41.2, "Ag": 23.4, "Zr": 15.0, "Se": 36.0}}, "structure": {"cell": {"a": 6.303, "b": 14.521, "c": 6.296}, "sites": [["Fr", "4k", 0.25, 0.25, 0.2694], ["Ag", "2a", 0, 0, 0], ["Ag", "2c", 0.5, 0, 0.5], ["Zr", "2b", 0, 0.5, 0], ["Se", "8l", 0.2335, 0.3976, 0.7683]], "relaxed_in": "r²SCAN+rVV10", "starting_structure": "a guess, made by putting other elements into another crystal's structure, with its cell estimated from like compounds, by learned potentials and a fit to DFT's volumes"}, "ground_state": {"method": "r²SCAN+rVV10", "program": "our DFT code", "energy_above_hull_meV_per_atom": 0, "magnetic_order": "none"}, "run_times": {"this_property": ["Our DFT code, r²SCAN+rVV10 single point with Bader charges (9 atoms, 144 k-points): 2.3 min on 4 vCPUs (Intel Xeon)."]}}